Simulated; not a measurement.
{"series": "Adsorption of the metal carbonyls on Si(100)-(2×1), with one H on each dimer atom", "what_changes": "the metal", "about": "These values are gathered from the members' own records, and the series may have further members that aren't given here. A pair of members is compared in the methods that have both. The methods disagree on it if two put it in opposite orders, each by more than any stated margin, and it's otherwise too close to tell if one is within that margin. Signs are counted likewise. A percentage is null where the mean size is within the margin. Agreement between methods doesn't show that they're right.", "quantities": [{"quantity": "adsorption energy, in eV", "methods_and_checks": ["Plane-wave PAW DFT, with one adsorbate in a periodic slab's cell. A learned potential proposed the poses, r²SCAN+rVV10 relaxed the best, and the other functionals took its lowest structure, which they relaxed again on metals and left as it was elsewhere, so another form may be lower in them. Each value is for the lowest structure found in which the adsorbate stays whole, counted from the clean slab and the free adsorbate, and is negative for binding. A member that reacted in every start, or in effect in its lowest structure, is missing. Reactions weren't searched for and no barrier was calculated, so a member with no remark on a lower product may be only metastable too. Members can also differ in their cell, as each one's coverage shows, and unlike surfaces in their slab's thickness and in how fully they're ended."], "members": [{"member": "Cr(CO)6", "note": "0.8 per nm²; no bond to the surface; its class is unchecked against measurements", "r²SCAN+rVV10": -0.4, "rev-vdW-DF2": -0.36, "RPBE-D3": -0.38, "HSE06-D3": -0.52, "ωB97M-V": -0.49}, {"member": "Mo(CO)6", "note": "0.8 per nm²; no bond to the surface; its class is unchecked against measurements", "r²SCAN+rVV10": -0.41, "rev-vdW-DF2": -0.37, "RPBE-D3": -0.39, "HSE06-D3": -0.55, "ωB97M-V": -0.51}, {"member": "W(CO)6", "note": "0.8 per nm²; no bond to the surface; its class is unchecked against measurements", "r²SCAN+rVV10": -0.42, "rev-vdW-DF2": -0.37, "RPBE-D3": -0.41, "HSE06-D3": -0.57, "ωB97M-V": -0.52}], "agreement": {"margin": 0.05, "all methods": {"on_each_member's_sign": {"agree": 3, "disagree": 0}, "on_each_pair's_order": {"agree": 0, "disagree": 0, "too_close_to_tell": 3}}, "rev-vdW-DF2 against r²SCAN+rVV10": {"on_each_member's_sign": {"agree": 3, "disagree": 0}, "on_each_pair's_order": {"agree": 0, "disagree": 0, "too_close_to_tell": 3}, "mean_difference": 0.0433, "mean_absolute_difference_as_percent_of_the_mean_size": 10.6, "mean_absolute_difference_in_changes_between_members_as_percent_of_their_mean_size": null}, "RPBE-D3 against r²SCAN+rVV10": {"on_each_member's_sign": {"agree": 3, "disagree": 0}, "on_each_pair's_order": {"agree": 0, "disagree": 0, "too_close_to_tell": 3}, "mean_difference": 0.0167, "mean_absolute_difference_as_percent_of_the_mean_size": 4.1, "mean_absolute_difference_in_changes_between_members_as_percent_of_their_mean_size": null}, "HSE06-D3 against r²SCAN+rVV10": {"on_each_member's_sign": {"agree": 3, "disagree": 0}, "on_each_pair's_order": {"agree": 0, "disagree": 0, "too_close_to_tell": 3}, "mean_difference": -0.137, "mean_absolute_difference_as_percent_of_the_mean_size": 33.3, "mean_absolute_difference_in_changes_between_members_as_percent_of_their_mean_size": null}, "ωB97M-V against r²SCAN+rVV10": {"on_each_member's_sign": {"agree": 3, "disagree": 0}, "on_each_pair's_order": {"agree": 0, "disagree": 0, "too_close_to_tell": 3}, "mean_difference": -0.0967, "mean_absolute_difference_as_percent_of_the_mean_size": 23.6, "mean_absolute_difference_in_changes_between_members_as_percent_of_their_mean_size": null}}}]}